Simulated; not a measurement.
{"material": "P3₁21 Te(10-10) on P-3m1 GeSb₄Te₇(0001)", "family": "junctions of semiconductors and insulators", "design": {"substrate": "GeSb4Te7", "film": "Te", "fit": 1}, "method": "Our DFT code. r²SCAN+rVV10 with PAW at 480 eV and a dipole correction, on two stoichiometric slabs that meet at one interface, in vacuum. A metal's slab is about 12 Å thick, and another's about 18 to 22 Å, or less in the densest crystals. The learned potential PET-MAD, with D3, thins the strained film, relaxes each slab's far face, and searches the placings of a few stored endings. It moves a magnetic metal, and some other magnets, only as a whole, and those thin as a usual metal does. For up to three pairs of endings, DFT then relaxes up to 6 Å on each side of the interface, with the rest of the film rigid, and the same atoms of each slab alone. The values are those of the pair with the highest work of separation less the cost of its two cuts, which is the potential's less what the bare slabs gain in DFT. Band edges are the unstrained bulk crystals' in HSE06, plus spin–orbit shifts from r²SCAN in VASP where an element is as heavy as Cu (in a magnet, only with Se, Br, Te or I). They are lined up by the atoms' potentials in each slab's middle, and followed to the interface along any field there. Where a metal's carriers enter r²SCAN's own bands, they are read just behind the relaxed atoms. The crystals were relaxed once beforehand in VASP's r²SCAN+rVV10, and PET-MAD ranked their faces.", "check_against_measurements": {"summary": "The valence offsets were compared with published measurements on 103 pairs, whatever face was measured, and the conduction offsets on 40, many of them derived from measured gaps. They were 0.91 and 0.93 eV off (root mean square). Half of the valence offsets were within 0.38 eV, but 19 missed by over 1 eV, and the worst by 3.9 eV. Sorted afterwards, those with a face that is said to be made neutral by a partly filled plane, or with a warning of a field, did no better than predicting no change, and those with a gap of over 6 eV were about 1.2 eV off. The work and the dipole are unchecked. About a fifth of the library was added after this comparison: most of its magnets, ordered alloys and semimetals, every crystal of over 24 atoms, and those with Pr, Nd or a noble gas.", "properties": {"valence offset": {"bar": "missed, with a mean error in a change of 0.92 eV, against a bar of 0.35 and 1.76 for predicting no change", "least_change_taken_as_resolved": "0.95 eV"}, "conduction offset": {"bar": "missed, with a mean error in a change of 0.70 eV, against a bar of 0.35 and 1.42 for predicting no change", "least_change_taken_as_resolved": "0.95 eV"}}}, "no_result": "The electrons did not reach self-consistency.", "run_times": ["structure search with the learned potential PET-MAD and D3 (156 atoms): 237 s on 16 vCPUs (AMD EPYC).", "r²SCAN+rVV10 potentials and edges of a bulk crystal in our DFT code, 2 runs (3 to 12 atoms): 4 to 17 s each on 16 vCPUs (AMD EPYC).", "HSE06 band edges of a bulk crystal in our DFT code, 2 runs (3 to 12 atoms): 7 to 36 s each on 16 vCPUs (AMD EPYC)."]}